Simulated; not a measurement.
{"formula": "AcSF", "space_group": "P4/nmm", "property": "Bader charges", "method": {"name": "r²SCAN, with Bader's analysis of the density", "program": "our DFT code", "known_error": "In our tests on over 100 crystals, our DFT code's and VASP's mean charges of an element differed by 0.01 e in the median, and by about 0.3 e at most, in perchlorates, where our DFT code's match a calculation with all the electrons."}, "notes": ["A Bader charge is not an oxidation state: in a salt it's usually smaller, and in an alloy it also counts how the atoms share the space.", "Our own script averages the atoms' charges, and gives any maximum of the density on a bond between two like atoms of a non-metal or metalloid to those atoms.", "The values leave out spin–orbit coupling.", "The remaining notes are on the crystal's structure and ground state.", "The gap in r²SCAN is typically 20 to 30% too narrow, by our tests."], "structure": {"origin_choice": 2, "cell": {"a": 4.218, "c": 7.1}, "sites": [["Ac", "2c", 0.25, 0.25, 0.2299], ["S", "2c", 0.25, 0.25, 0.6566], ["F", "2a", 0.75, 0.25, 0]], "relaxed_in": "r²SCAN", "starting_structure": "a guess, made by putting other elements into another crystal's structure, and relaxing or resizing it with learned potentials"}, "values": {"mean_charges_e": {"Ac": 2.24, "S": -1.38, "F": -0.86}, "mean_basin_volumes_Å3": {"Ac": 22.0, "S": 28.5, "F": 12.7}}, "ground_state": {"method": "r²SCAN", "program": "our DFT code", "energy_above_hull_meV_per_atom": 0, "magnetic_order": "none"}, "run_times": {"this_property": ["Our DFT code, r²SCAN single point with Bader charges (6 atoms, 294 k-points): 12 s on 4 vCPUs (Intel Xeon)."]}}